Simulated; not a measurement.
{"formula": "SrIrF6", "space_group": "C2/m", "property": "magnetic ground state among collinear orders", "method": {"name": "r²SCAN", "program": "The DFT code, and the DFT code for spin–orbit coupling, in r²SCAN's locally collinear form", "known_error": "On insulators without a U in our tests, it told rightly whether a magnet has a net moment or is an antiferromagnet in 124 of 135, missed measured ordered moments by 0.4 μB on average, and gave an order to 9 of 22 that really have none. Its competing phases and elements may have used any of our builds. Put on one zero, their energies agreed within 0.13 meV per atom in nine of ten, but about one magnetic run in fifty ended in another state."}, "notes": ["The moments are spins alone, and a site's is that within a sphere whose radius is about 0.4 of its atom's shortest bond. That holds only a third to three quarters of a 4d or 5d ion's spin.", "A label such as F2 counts that element's sites, in the structure's order.", "The values with spin–orbit coupling rest on a further run, with no atom moved and the spins started along c. All the others leave it out.", "The magnetic orders were compared without spin–orbit coupling, which is strong on Ir, and can change which is lowest."], "caution": "Some of these results are doubtful; see the notes after them.", "structure": {"cell": {"a": 6.4, "b": 7.351, "c": 4.628, "beta": 101.79}, "sites": [["Sr", "2a", 0, 0, 0], ["Ir", "2d", 0, 0.5, 0.5], ["F", "4i", 0.204, 0, 0.5648], ["F", "8j", 0.1143, 0.321, 0.7926]], "relaxed_in": "r²SCAN", "starting_structure": "a guess, made by putting other elements into another crystal's structure, and relaxing or resizing it with learned potentials"}, "values": {"magnetic_order": "ferromagnetic", "kind_of_order_is_decided_in_this_method": false, "net_moment_μB_per_formula_unit": 1.0, "magnetisation_T": 0.11, "site_moments_μB": {"Ir": 0.51, "F2": 0.06}, "with_spin_orbit": {"sizes_of_spin_moments_μB": {"Ir": 0.08}, "net_spin_moment_μB_per_formula_unit": 0.16}, "without_it_on_the_same_k_points": {"sizes_of_spin_moments_μB": {"Ir": 0.51}, "net_spin_moment_μB_per_formula_unit": 1.0}, "list_of_orders": [{"order": "parallel spins", "energy_meV_per_magnetic_atom": 0}, {"order": "spins opposed in none of the Ir–Ir pairs at 4.63 Å and half at 4.87 Å", "energy_meV_per_magnetic_atom": 0.2}, {"order": "spins opposed in all of the Ir–Ir pairs at 4.63 Å and none at 4.87 Å", "energy_meV_per_magnetic_atom": 0.2}, {"order": "spins opposed in none of the Ir–Ir pairs at 4.63 Å and all at 4.87 Å", "energy_meV_per_magnetic_atom": 0.5}]}, "ground_state": {"method": "r²SCAN", "program": "The DFT code, and the DFT code for spin–orbit coupling, in r²SCAN's locally collinear form", "energy_above_hull_meV_per_atom": 6}, "notes_on_the_results": {"notes": ["By their coarse meshes of k-points, the list's energies can be several meV off.", "The runs in the list of orders may have filled the orbitals otherwise than the ground state, in which case their energies don't measure only the coupling of its spins.", "The lowest orders that were compared lie within 1 meV per magnetic atom of each other, so in this method the crystal would order only below about 10 K, if at all, unless other pairs of spins couple more strongly.", "The crystal's relaxation began in space group R-3m with 8 atoms in the primitive cell, and didn't keep that symmetry.", "The crystal lies 6 meV per atom above another structure of this formula, one built by analogy with a form of BaIrF₆, in space group P-1.", "The magnetic order is undecided, since the lowest states are too close to rank with confidence. One of them has opposed spins and no net moment, and the values are for another.", "This is the lowest state found from 16 collinear starts. The list's distances and energies, per Ir, are from rougher runs with fewer k-points, on one structure close to the final one. With the two compared states relaxed and with the full k-points, the best other state lies 0.2 meV per Ir higher. In the rougher runs, an opposed order at +0.5 meV per Ir has a gap in r²SCAN that is 0.10 eV wider than parallel spins'. The list leaves out further states, from +0.7 up.", "The starting structure's symmetry leaves electrons in a partly filled degenerate level, so strains that split it were tried too, and led to this state.", "Parallel spins gain 146 meV per Ir on leaving the crystal's symmetry, under which the electrons share a degenerate level's orbitals equally. That comes from filling some of those orbitals rather than others, together with the distortion, and mostly from the filling if the atoms hardly move.", "Without a U, the gap in r²SCAN of a compound with moments on an open d shell can be several times too narrow.", "The two runs' gaps are 0.84 eV with the coupling and 0.59 eV without it, and the gap that is given adds that change to the ground state's own. The spins' common axis was held where it started, and another may be lower in energy.", "With spin–orbit coupling, Ir's spin density can point many ways within each atom, and r²SCAN has no unique form for that. The run with it takes the locally collinear form, which follows the spin's direction at each point. The gap and Ir's spin can depend strongly on that choice, and on the code. The projected form, which is the DFT code's default and takes only the spin along one axis, tends to give narrower gaps, and the multicollinear form wider ones. None is known to be the most accurate.", "The integral of the spin density's size, whatever its direction, is 1.07 μB per formula unit with the coupling and 1.08 without it."]}}